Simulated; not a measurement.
{"formula": "Cs3Eu2Cl7", "space_group": "I4/mmm", "property": "Bader charges", "method": {"name": "r²SCAN+rVV10, with Bader's analysis of the density", "program": "our DFT code", "known_error": "In our tests on over 100 crystals, our DFT code's and VASP's mean charges of an element differed by 0.01 e in the median, and by about 0.3 e at most, in perchlorates, where our DFT code's match a calculation with all the electrons."}, "notes": ["A Bader charge is not an oxidation state: in a salt it's usually smaller, and in an alloy it also counts how the atoms share the space.", "Our own script averages the atoms' charges, and gives any maximum of the density on a bond between two like atoms of a non-metal or metalloid to those atoms.", "The remaining notes are on the crystal's structure and ground state.", "r²SCAN can make the volume of a compound of divalent Eu 5% too small.", "r²SCAN puts europium's filled 4f states too high, so the real gap may be much wider than r²SCAN's.", "r²SCAN+rVV10 can choose the wrong magnetic order, or give one to a crystal that really has none."], "caution": "The crystal's structure or ground state is in some doubt; see the notes after the results.", "structure": {"cell": {"a": 5.559, "c": 28.191}, "sites": [["Cs", "2a", 0, 0, 0], ["Cs", "4e", 0, 0, 0.1813], ["Eu", "4e", 0, 0, 0.4], ["Cl", "2b", 0, 0, 0.5], ["Cl", "4e", 0, 0, 0.3008], ["Cl", "8g", 0, 0.5, 0.0952]], "relaxed_in": "r²SCAN+rVV10", "starting_structure": "a guess, made by putting other elements into another crystal's structure, and relaxing or resizing it with learned potentials"}, "values": {"mean_charges_e": {"Cs": 0.88, "Eu": 1.56, "Cl": -0.83}, "mean_basin_volumes_Å3": {"Cs": 41.2, "Eu": 19.3, "Cl": 36.6}}, "ground_state": {"method": "r²SCAN+rVV10", "program": "our DFT code", "energy_above_hull_meV_per_atom": 18, "magnetic_order": "ferromagnetic", "kind_of_order_is_decided_in_this_method": false}, "notes_on_the_results": {"notes": ["The basins leave out 4% of the cell, where the density is under 0.001 electrons per bohr³.", "The remaining notes are on the crystal's structure and ground state.", "The magnetic order is undecided, since the lowest states are too close to rank with confidence."]}, "run_times": {"this_property": ["Our DFT code, r²SCAN+rVV10 single point with Bader charges (12 atoms, 100 k-points, spin-polarised): 42 s on 16 vCPUs (Intel Xeon)."]}}